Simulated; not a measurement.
{"series": "the In 3d line of In that is bonded to two P, one H and one O at an interface, from that of the InP there, by the stack", "what_changes": "the stack, and the atom's own place and strain", "about": "These values are gathered from the members' own records, and the series may have further members that aren't given here. A pair of members is compared in the methods that have both. The methods disagree on it if two put it in opposite orders, each by more than any stated margin, and it's otherwise too close to tell if one is within that margin. Signs are counted likewise. A percentage is null where the mean size is within the margin. Agreement between methods doesn't show that they're right.", "quantities": [{"quantity": "its shift, in eV", "methods_and_checks": ["XPS binding energies by ΔSCF in VASP 6.6.1, with plane waves to 420 eV and PAW potentials, in the screened hybrid HSE06, the meta-GGA r²SCAN and the GGA PBEsol, each self-consistent. A binding energy is the total energy with one core electron taken from one atom, less the ground state's, with the atoms held. The valence electrons relax about the hole. The hole is spherical and has no spin, and the other core electrons are frozen, so there are no multiplets, spin–orbit splittings, satellites or widths. The structures were relaxed beforehand in our DFT code's HSE06. The runs have the one k-point (¼, ¼, ¼). The electron leaves the cell, and the hole's periodic images are removed by this study's own solution of Komsa and Pasquarello's model, with the layers' calculated optical permittivities. That leaves a lone hole at its nearest interface, with the thick layer on each side going on for ever, and with any layer of under 8.5 Å between them as it is. No layer has free carriers. Each binding energy is calculated as a difference from the same line in a gas. A shift uses no measured value. The valence edge of InP is its bulk's, at the layer's middle in the clean stack, in each functional's own bands, and a crystal's includes spin–orbit coupling. Its distance from this cell's last filled level is our DFT code's, with r²SCAN's for PBEsol. A measurement from the Fermi level is higher by that level's height over the edge. Against measurements, this study's HSE06 values (r²SCAN's at metals) were off on average by 0.32 eV (28.4%) in 55 shifts of atoms at interfaces or defects (with the right sign in 50 of the 51 of 0.3 eV or more), 0.33 eV (12.1%) in 16 shifts between layers (with the right sign in 16 of the 16 of 0.3 eV or more) and 0.42 eV (42% of a typical shift of 1 eV) in 38 lines counted from another element's or from a metal's Fermi level. Our marks are 25% with nine right signs in ten for each of the first two groups, and 0.5 eV for the third. By those, the first misses. Without GeO₂'s values, whose miss led us to change Ge's PAW file, the first group was 0.29 eV (26.6%) off, and the first misses. 49 more measured values have no calculated one. A measured peak's assignment to a bonding is itself often inferred, and some were measured on another shell, as Ga's and Ge's 3d. Of the shifts in the first two groups, In's 2 were 0.20 eV (41%) off, too small. As a test of the frozen core, HSE06's shifts between gas molecules were set against all-electron ΔSCF in PySCF: In 3d was, in one shift, within 0.01 eV (1%). Each value is one atom's, in one small model, and atoms of one bonding differ by a few tenths of an eV in a glass. The core is frozen but for the hole."], "members": [{"member": "In2 in a stack of Al₂O₃ on In-terminated InP(001), 0.5 Å into the InP from interface 2", "note": "The disorder of so small a cell leaves a built-in field of about 0.5 V/nm in the film, in HSE06, which shifts its levels with depth.", "HSE06": -0.31, "r²SCAN": -0.29, "PBEsol": -0.31}, {"member": "In84 in a stack of HfO₂ on In-terminated InP(001), 0.5 Å into the InP from interface 1", "HSE06": 0.16, "r²SCAN": 0.16, "PBEsol": 0.12}], "agreement": {"margin": 0.1, "all methods": {"on_each_member's_sign": {"agree": 2, "disagree": 0}, "on_each_pair's_order": {"agree": 1, "disagree": 0}}, "r²SCAN against HSE06": {"on_each_member's_sign": {"agree": 2, "disagree": 0}, "on_each_pair's_order": {"agree": 1, "disagree": 0}, "mean_difference": 0.01, "mean_absolute_difference_as_percent_of_the_mean_size": 4.3, "mean_absolute_difference_in_changes_between_members_as_percent_of_their_mean_size": 4.3}, "PBEsol against HSE06": {"on_each_member's_sign": {"agree": 2, "disagree": 0}, "on_each_pair's_order": {"agree": 1, "disagree": 0}, "mean_difference": -0.02, "mean_absolute_difference_as_percent_of_the_mean_size": 8.5, "mean_absolute_difference_in_changes_between_members_as_percent_of_their_mean_size": 8.5}}}]}